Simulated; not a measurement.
{"title": "Electromigration barriers: the Al vacancy in Al3Nb", "crystal": {"formula": "Al3Nb", "structure": "D022", "space group": "I4/mmm (139)", "r²SCAN conventional cell's edges in Å, and its angles": [3.834, 3.834, 8.579, 90.0, 90.0, 90.0]}, "method": "Plane-wave PAW DFT in our DFT code, in a periodic cell of 108 sites, at the perfect crystal's lattice at 0 K, with no spin–orbit coupling or zero-point energy. The learned potential PET-MAD proposed the starting structures, and gives none of the values. Structures and vibrations are r²SCAN's, without spin, with 0.25 eV of Gaussian smearing and k-points about 0.24 Å⁻¹ apart. Energies are single points on an interpolated mesh that is three times as fine, extrapolated from 0.15 eV of smearing to none, each with a search for lower electronic and magnetic states at 0.39 Å⁻¹. PBEsol and RPBE take those structures, scaled to their own volumes of the crystal. The smooth cutoff's middle is 360 eV in r²SCAN and 360 eV in the others. Each energy is corrected to zero pressure, by r²SCAN's stress and bulk modulus.", "lab_check": "This method missed its lab check. The main method differed from the measured values of 12 energies of vacancies' formation and migration by 12% on average; 5 elements' activation energies of self-diffusion by 3% on average; 5 elements' diffusion coefficients at high temperatures by a factor of 6.9 on average (all too low); 7 tracers' activation energies in compounds by 27% on average (5 too high); and 4 tracers' diffusion coefficients in compounds by a factor of 110 on average (all too low). Those are in Al, Co, Cu, Mo, MoSi2, Ni2Si, Ni3Al, NiAl, TiAl and W, and we found no firm value for Ru, Rh or Ir. Only the compounds' tracers were outside our limits. Compounds were taken as exactly stoichiometric, though a slight excess of one element can move their energies by more than these misses.", "our_tests": "In r²SCAN, in five or six crystals of high symmetry, cells of over twice the size moved 24 single defects' formation energies by 2% on average (0.13 eV at most), and 10 vacancies' barriers by 2% (0.08 eV). One of those cells' 9 searches for an interstitial missed its lowest form, by 0.2 eV. Denser k-points moved such energies by under 1% on average, and prefactors by up to threefold. A second search, on another potential, repeated 20 of 20 defects' barriers, and VASP's single points differed on 13 by under 1% on average (0.04 eV at most). A search can still miss a lower form or route. ", "about": "As this defect travels it carries 1 Al atom the other way. A migration barrier is the highest saddle of the lowest route found on which the defect advances without end, over the lowest form that has the same atoms, which needn't lie on that route. How much it carries depends on its number too, so the activation energy adds its formation energy, with atoms taken from or given to the bulk. That is an effective energy at 300 °C, with the chemical potentials that the bulk's single defects set at the exact composition. Rates are from classical harmonic transition-state theory, with the forms in equilibrium with each other, and are poor for barriers under about 0.15 eV. All methods use r²SCAN's vibrations of all the free atoms, in which any mode under 1.0 THz counts as that, but for a saddle's unstable one. Diffusion is that of a walk on the listed hops. A hop with no prefactor of its own takes that of r²SCAN's limiting one, and a form with no vibrations of its own takes the entropy of r²SCAN's lowest. The walk's count of parallel paths can be threefold off. The temperatures stand for a working chip, an accelerated test and the hottest step in making its wiring, at zero pressure. The current's force isn't calculated here. Lengths are in Å, volumes in Å³, charges in e and moments in μB. Bader charges are rough, and are left out where the program found their basins unstable.", "search": {"about": "The potential tried hops of near atoms of either element into an empty site, and of two in a chain where one alone fell back. The defect had to stay within about 5 Å across, with at most three further misplaced atoms or empty sites. It sought no saddle over 7 eV. r²SCAN screened the likely hops by single points, and refined the lowest routes by climbing-image elastic bands.", "on the potential": {"forms": 11, "elastic bands": 16}, "in r²SCAN": {"single points": 6, "relaxations": 2, "elastic bands": 2}}, "effective formation energy of its lowest form, eV": {"r²SCAN": 2.08, "PBEsol": 1.98, "RPBE": 1.75, "spread": "0.33 eV, or 17% of their mean size"}, "supercell": [[0.0, -11.5036, 0.0], [-11.5036, 0.0, 0.0], [5.7518, -5.7518, -12.8679]], "perfect crystal, in r²SCAN": {"Al": {"mean Bader charge": 0.19, "mean Bader volume": 14.07}, "Nb": {"mean Bader charge": -0.58, "mean Bader volume": 20.8}}, "forms, with energies over each method's lowest": [{"form": 1, "energy, eV": {"r²SCAN": 0.0, "PBEsol": 0.0, "RPBE": 0.0}, "in r²SCAN": {"parts": [{"part": "Al vacancy", "site's multiplicity and symmetry": "2, 4/mmm", "neighbours": {"Nb": "4 at 2.75", "Al": "8 at 2.81"}, "neighbours in the perfect cell": {"Nb": "4 at 2.71", "Al": "8 at 2.88"}, "neighbours' mean Bader charges": {"Nb": -0.47, "Al": 0.1}}], "structure": {"elements, in order": "Al80Nb27", "positions": [[-1.9443, -11.5036, -6.3704], [-3.8346, -9.6133, -6.3704], [-0.0327, -11.5035, -4.2894], [1.9172, -11.5035, -6.4302], [-0.0031, -9.5914, -6.427], [-7.6364, -11.5037, -4.2893], [-5.7249, -11.5036, -6.3704], [-7.666, -9.5915, -6.4271], [-5.7478, -9.5904, -0.0359], [-3.8347, -9.6135, -2.2083], [-5.7466, -7.6722, -2.1516], [-3.8346, -7.7018, -4.2893], [-1.9225, -7.6722, -6.427], [-3.8346, -5.7518, -6.4301], [-1.9214, -9.5903, -0.036], [-0.003, -9.5914, -2.1516], [-1.9225, -7.6723, -2.1516], [-0.0014, -7.6706, -4.2893], [1.9172, -7.6704, -6.4345], [-0.0013, -5.7518, -6.4345], [-9.5863, -9.5862, -0.0051], [-7.666, -9.5915, -2.1516], [-9.5863, -7.6703, -2.1442], [-7.6677, -7.6704, -4.2893], [-5.7467, -7.6721, -6.4271], [-7.6678, -5.7518, -6.4345], [-1.9214, -13.4167, -8.5427], [-0.0016, -13.4223, -10.7233], [-1.9166, -11.5035, -10.7154], [-5.7519, -5.7517, -0.005], [-3.8345, -5.7518, -2.1485], [-5.7466, -3.8315, -2.1516], [-3.8344, -3.8019, -4.2893], [-1.9224, -3.8315, -6.427], [-3.8346, -13.3939, -6.3703], [1.9172, -13.4209, -8.5736], [3.836, -13.4223, -10.7233], [1.9172, -11.5035, -10.7233], [-1.9172, -5.7518, -0.0051], [-0.0014, -5.7519, -2.1442], [-1.9225, -3.8314, -2.1516], [-0.0014, -3.8333, -4.2894], [1.9172, -3.8333, -6.4345], [-0.0031, -13.4157, -6.4271], [-5.7478, -13.4167, -8.5427], [-3.8345, -13.4215, -10.7154], [-5.7526, -11.5035, -10.7154], [-9.5863, -5.7518, 0.006], [-7.6678, -5.7518, -2.1442], [-9.5864, -3.8334, -2.1442], [-7.6678, -3.8332, -4.2894], [-5.7467, -3.8314, -6.427], [-7.6661, -13.4157, -6.4271], [-1.9214, -9.5903, -8.5427], [-0.0015, -9.5847, -10.7233], [-1.9158, -7.6706, -10.7233], [-5.7477, -1.9132, -0.036], [-3.8345, -1.8901, -2.2083], [-5.7251, -11.5037, -2.2082], [1.9172, -9.5862, -8.5736], [3.836, -9.5848, -10.7233], [1.9172, -7.6698, -10.7312], [-1.9214, -1.9131, -0.0359], [-0.0031, -1.9121, -2.1516], [-1.944, -11.5035, -2.2082], [-5.7478, -9.5904, -8.5427], [-3.8346, -9.5855, -10.7154], [-5.7534, -7.6705, -10.7233], [-9.5864, -1.9173, -0.0051], [-7.6661, -1.9122, -2.1516], [-9.5863, -11.5036, -2.1485], [-1.9173, -5.7517, -8.5736], [-0.0008, -5.7518, -10.7312], [-1.9158, -15.3365, -10.7233], [1.9172, -5.7517, -8.5847], [3.8352, -5.7517, -10.7312], [1.9172, -15.3373, -10.7312], [-5.7519, -5.7517, -8.5736], [-3.8346, -5.7517, -10.7233], [-5.7533, -15.3365, -10.7233], [-3.8346, -11.5035, -8.5612], [0.0021, -11.5035, -8.5801], [3.8323, -11.5035, -8.5802], [-5.7821, -9.5562, -4.2893], [-3.8346, -7.6668, -8.5801], [-1.8872, -9.5563, -4.2892], [0.0006, -7.6683, -8.5822], [1.9173, -9.5922, -4.2894], [3.8338, -7.6683, -8.5822], [-7.6698, -7.6683, 0.0036], [-5.746, -5.7518, -4.2893], [-3.8346, -3.8366, -8.58], [-3.8346, -7.6668, 0.0015], [-1.9231, -5.7519, -4.2893], [0.0006, -3.8352, -8.5822], [0.0007, -7.6684, 0.0036], [1.9172, -5.7519, -4.2894], [3.8338, -3.8351, -8.5822], [-7.6698, -3.8352, 0.0035], [-5.782, -1.9476, -4.2892], [-3.8345, -3.8367, 0.0014], [-1.887, -1.9476, -4.2894], [0.0007, -3.8352, 0.0035], [1.9172, -1.9115, -4.2894], [-7.6713, 0.0, 0.0015], [-3.8346, 0.0001, -0.0175], [0.0022, 0.0001, 0.0015]]}}}, {"form": 2, "energy, eV": {"r²SCAN": 0.45, "PBEsol": 0.38, "RPBE": 0.41}, "in r²SCAN": {"parts": [{"part": "Al vacancy", "site's multiplicity and symmetry": "4, -4m2"}]}}], "hops, with energies likewise": [{"hop": 1, "from form": 2, "to form": 2, "moves": ["Al goes 2.42 Å along about ⟨1-10⟩, from Al's site to Al's site"], "saddle, eV": {"r²SCAN": 1.05, "PBEsol": 0.89, "RPBE": 0.9}, "r²SCAN Vineyard prefactor from form 1, THz": 16.0}, {"hop": 2, "from form": 1, "to form": 2, "moves": ["Al goes 2.72 Å along about ⟨20-1⟩, from Al's site to Al's site"], "saddle, eV": {"r²SCAN": 1.33, "PBEsol": 1.21, "RPBE": 1.17}, "r²SCAN Vineyard prefactor from form 1, THz": 7.9}], "directions": {"in the basal plane": {"the hops in one period of r²SCAN's route, each in some orientation and sense": [1, 1], "limiting hop": {"r²SCAN": 1, "PBEsol": 1, "RPBE": 1}, "migration barrier, eV": {"r²SCAN": 1.05, "PBEsol": 0.89, "RPBE": 0.9, "spread": "0.15 eV, or 16% of their mean size"}, "form 1 isn't on this route, whose barrier from its own lowest form is, in eV": {"r²SCAN": 0.59, "PBEsol": 0.51, "RPBE": 0.49}, "activation energy, with its formation, eV": {"r²SCAN": 3.13, "PBEsol": 2.88, "RPBE": 2.65, "spread": "0.48 eV, or 17% of their mean size"}, "r²SCAN migration volume": 1.4, "rates": {"r²SCAN unstable mode, i THz": 3.6, "r²SCAN Vineyard prefactor from form 1, in the fixed cell, THz": 16.0, "prefactor with thermal expansion, as used, THz": 24.0, "log10 of the passages over one such saddle each way, per second, over the number of defects in the lowest form": {"100 °C": {"r²SCAN": -0.7, "PBEsol": 1.3, "RPBE": 1.2, "spread": 2.0}, "300 °C": {"r²SCAN": 4.2, "PBEsol": 5.5, "RPBE": 5.5, "spread": 1.3}, "400 °C": {"r²SCAN": 5.6, "PBEsol": 6.7, "RPBE": 6.6, "spread": 1.1}}}, "log10 of the defect's own diffusion coefficient at 300 °C, in cm²/s": {"r²SCAN": -10.6, "PBEsol": -9.3, "RPBE": -9.4}, "limiting saddle, in r²SCAN": {"moving atoms": [{"element": "Al", "off the straight line": 0.0, "neighbours": {"Nb": "2 at 2.63", "Al": "2 at 2.64, 4 at 2.92"}, "Bader charge": 0.4, "Bader volume": 15.5}], "structure": {"elements, in order": "Al80Nb27", "positions": [[-3.8262, -11.4953, -4.1588], [-2.8758, -10.545, -6.4341], [-0.0399, -11.5065, -4.3373], [1.8972, -11.497, -6.4378], [-0.0926, -9.6666, -6.4486], [-7.6735, -11.5051, -4.2986], [-5.6593, -11.4233, -6.4194], [-7.649, -9.5929, -6.4301], [-5.7526, -9.5843, 0.0114], [-3.8363, -9.5744, -2.124], [-5.755, -7.6746, -2.1505], [-3.8374, -7.7089, -4.3373], [-1.9975, -7.7616, -6.4486], [-3.8279, -5.7718, -6.4378], [-1.9176, -9.5867, 0.0054], [0.0051, -9.5861, -2.135], [-1.917, -7.6639, -2.135], [-0.0002, -7.6693, -4.3245], [1.8942, -7.6981, -6.4376], [-0.0291, -5.7749, -6.4375], [-9.5854, -9.5873, 0.0], [-7.6705, -9.5881, -2.147], [-9.5878, -7.6692, -2.1524], [-7.6704, -7.6744, -4.312], [-5.6644, -7.7564, -6.434], [-7.646, -5.7749, -6.4339], [-1.9143, -13.381, -8.5307], [0.0032, -13.4152, -10.7174], [-1.9155, -11.5154, -10.744], [-5.751, -5.7538, -0.0115], [-3.8362, -5.7586, -2.1517], [-5.753, -3.8363, -2.1522], [-3.836, -3.839, -4.2986], [-1.9238, -3.8144, -6.43], [-3.7542, -13.3282, -6.4193], [1.9186, -13.4155, -8.5559], [3.836, -13.4207, -10.7154], [1.9187, -11.5017, -10.7209], [-1.9182, -5.7509, 0.0], [-0.0002, -5.7532, -2.1524], [-1.9191, -3.8359, -2.147], [-0.0054, -3.8358, -4.3119], [1.8941, -3.8114, -6.4339], [-0.0874, -13.3334, -6.4339], [-5.7516, -13.4206, -8.5433], [-3.8348, -13.426, -10.7329], [-5.7569, -11.5038, -10.7329], [-9.586, -5.7514, -0.0053], [-7.6698, -5.7533, -2.1565], [-9.5878, -3.8352, -2.1565], [-7.668, -3.8335, -4.3188], [-5.7227, -3.8115, -6.4303], [-7.646, -13.3917, -6.4303], [-1.9255, -9.5946, -8.7093], [0.0109, -9.5884, -10.7381], [-1.9194, -7.6581, -10.738], [-5.7518, -1.9173, 0.0], [-3.8324, -1.9282, -2.1299], [-5.7627, -11.5014, -2.1299], [1.9217, -9.5848, -8.5693], [3.8413, -9.5846, -10.7162], [1.9191, -7.6678, -10.7157], [-1.9153, -1.9181, 0.0114], [-0.0056, -1.9204, -2.1505], [-1.9054, -11.5053, -2.1239], [-5.712, -9.5834, -8.5306], [-3.8464, -9.5845, -10.744], [-5.7462, -7.6658, -10.7174], [-9.5883, -1.9164, -0.0114], [-7.6708, -1.9185, -2.1522], [-9.5931, -11.5053, -2.1517], [-1.9158, -5.7474, -8.5693], [0.0012, -5.75, -10.7157], [-1.9155, -15.3313, -10.7163], [1.9162, -5.7528, -8.5491], [3.836, -5.7511, -10.7114], [1.9179, -15.3366, -10.7114], [-5.7464, -5.7505, -8.5559], [-3.8327, -5.7503, -10.7208], [-5.7516, -15.3366, -10.7154], [-3.8574, -11.5265, -8.6656], [0.0219, -11.4934, -8.6195], [3.8444, -11.4968, -8.5782], [-5.7737, -9.5965, -4.2484], [-3.8244, -7.6472, -8.6195], [-1.8944, -9.5634, -4.2025], [-0.0043, -7.6734, -8.5862], [1.9073, -9.5931, -4.2897], [3.8399, -7.6723, -8.5789], [-7.6695, -7.6702, -0.0081], [-5.7485, -5.7572, -4.289], [-3.8277, -3.8246, -8.5782], [-3.834, -7.6679, 0.0081], [-1.9241, -5.7617, -4.2897], [-0.0033, -3.8292, -8.5789], [0.0, -7.6691, 0.0001], [1.9145, -5.7546, -4.2954], [3.8373, -3.8318, -8.5725], [-7.6674, -3.8329, -0.0189], [-5.7474, -1.9129, -4.2817], [-3.8344, -3.8346, 0.0], [-1.9274, -1.9392, -4.2483], [-0.0012, -3.835, -0.008], [1.9119, -1.914, -4.289], [-7.6691, 0.0001, 0.0], [-3.8362, -0.0016, 0.0189], [0.0012, 0.0005, 0.0081]]}}}, "along c": {"the hops in one period of r²SCAN's route, each in some orientation and sense": [2, 2], "limiting hop": {"r²SCAN": 2, "PBEsol": 2, "RPBE": 2}, "migration barrier, eV": {"r²SCAN": 1.33, "PBEsol": 1.21, "RPBE": 1.17, "spread": "0.15 eV, or 12% of their mean size"}, "activation energy, with its formation, eV": {"r²SCAN": 3.41, "PBEsol": 3.2, "RPBE": 2.92, "spread": "0.49 eV, or 15% of their mean size"}, "r²SCAN migration volume": 3.1, "rates": {"r²SCAN unstable mode, i THz": 4.6, "r²SCAN Vineyard prefactor from form 1, in the fixed cell, THz": 7.9, "prefactor with thermal expansion, as used, THz": 19.0, "log10 of the passages over one such saddle each way, per second, over the number of defects in the lowest form": {"100 °C": {"r²SCAN": -4.6, "PBEsol": -3.1, "RPBE": -2.6, "spread": 2.0}, "300 °C": {"r²SCAN": 1.6, "PBEsol": 2.6, "RPBE": 3.0, "spread": 1.4}, "400 °C": {"r²SCAN": 3.4, "PBEsol": 4.2, "RPBE": 4.5, "spread": 1.1}}}, "log10 of the defect's own diffusion coefficient at 300 °C, in cm²/s": {"r²SCAN": -12.8, "PBEsol": -11.8, "RPBE": -11.5}, "limiting saddle, in r²SCAN": {"moving atoms": [{"element": "Al", "off the straight line": 0.24, "neighbours": {"Al": "2 at 2.45, 1 at 2.80", "Nb": "2 at 2.63"}}], "structure": {"elements, in order": "Al80Nb27", "positions": [[-3.0664, -11.5035, -5.4868], [-3.8646, -9.4054, -6.4752], [-0.0747, -11.5035, -4.3473], [1.9003, -11.5035, -6.4319], [-0.0869, -9.6788, -6.424], [-7.6291, -11.5036, -4.2949], [-5.7106, -11.5035, -6.4006], [-7.6576, -9.5987, -6.4267], [-5.7437, -9.5879, -0.0241], [-3.8247, -9.6, -2.1856], [-5.7482, -7.6736, -2.1471], [-3.8368, -7.6609, -4.2589], [-1.8767, -7.6506, -6.4199], [-3.8256, -5.7517, -6.4297], [-1.9145, -9.5896, -0.0251], [0.0027, -9.5959, -2.1402], [-1.911, -7.6612, -2.1328], [0.0204, -7.6621, -4.2933], [1.8917, -7.7131, -6.4317], [0.0274, -5.7517, -6.4367], [-9.5783, -9.5877, -0.0034], [-7.6567, -9.5985, -2.1538], [-9.5794, -7.6761, -2.1412], [-7.6654, -7.6833, -4.2871], [-5.7903, -7.6326, -6.4281], [-7.7143, -5.7518, -6.4329], [-1.9138, -13.3715, -8.4871], [-0.0012, -13.4155, -10.7167], [-1.9162, -11.5036, -10.6965], [-5.7516, -5.7517, 0.0072], [-3.8335, -5.7518, -2.1323], [-5.7482, -3.8299, -2.1471], [-3.8368, -3.8426, -4.2589], [-1.8767, -3.8529, -6.4199], [-3.8646, -13.6017, -6.4752], [1.921, -13.421, -8.5664], [3.8356, -13.4214, -10.7224], [1.9183, -11.5035, -10.7199], [-1.911, -5.7518, 0.0077], [0.0134, -5.7517, -2.1376], [-1.911, -3.8424, -2.1328], [0.0204, -3.8413, -4.2934], [1.8917, -3.7904, -6.4317], [-0.0869, -13.3283, -6.424], [-5.7553, -13.4287, -8.585], [-3.8239, -13.4184, -10.7093], [-5.7425, -11.5036, -10.7105], [-9.5766, -5.7518, 0.0121], [-7.6664, -5.7517, -2.1424], [-9.5795, -3.8274, -2.1411], [-7.6654, -3.8202, -4.2871], [-5.7903, -3.8709, -6.4282], [-7.6576, -13.4084, -6.4267], [-1.9139, -9.6356, -8.4872], [-0.0012, -9.5916, -10.7168], [-1.9067, -7.6778, -10.72], [-5.7438, -1.9156, -0.0241], [-3.8247, -1.9036, -2.1856], [-5.7097, -11.5036, -2.1991], [1.921, -9.5861, -8.5664], [3.8357, -9.5858, -10.7224], [1.9162, -7.6717, -10.7277], [-1.9145, -1.9139, -0.025], [0.0027, -1.9076, -2.1402], [-1.9382, -11.5036, -2.187], [-5.7553, -9.5784, -8.585], [-3.8239, -9.5887, -10.7093], [-5.7504, -7.6682, -10.7276], [-9.5783, -1.9158, -0.0034], [-7.6567, -1.9051, -2.1538], [-9.5867, -11.5036, -2.1549], [-1.9049, -5.7518, -8.5756], [0.0001, -5.7518, -10.7306], [-1.9067, -15.3293, -10.72], [1.9109, -5.7518, -8.5816], [3.8327, -5.7517, -10.7298], [1.9161, -15.3354, -10.7277], [-5.7549, -5.7517, -8.5824], [-3.8224, -5.7517, -10.7291], [-5.7504, -15.3388, -10.7276], [-3.8574, -11.5035, -8.5481], [0.0417, -11.5036, -8.6211], [3.8408, -11.5035, -8.5737], [-5.7363, -9.5734, -4.302], [-3.8267, -7.6567, -8.5895], [-1.8949, -9.5054, -4.2401], [0.0005, -7.6725, -8.5834], [1.9159, -9.6009, -4.2835], [3.8299, -7.6653, -8.5797], [-7.6657, -7.6704, 0.0005], [-5.7593, -5.7518, -4.2868], [-3.8267, -3.8468, -8.5895], [-3.8302, -7.6663, 0.0036], [-1.9053, -5.7517, -4.2821], [0.0005, -3.831, -8.5834], [0.0091, -7.6677, 0.0099], [1.928, -5.7517, -4.2858], [3.8299, -3.8382, -8.5797], [-7.6657, -3.8331, 0.0005], [-5.7363, -1.9302, -4.302], [-3.8302, -3.8373, 0.0036], [-1.8949, -1.9981, -4.2401], [0.0091, -3.8358, 0.01], [1.916, -1.9026, -4.2835], [-7.662, 0.0, -0.0029], [-3.8301, 0.0, -0.0109], [0.0083, 0.0, 0.008]]}}}}, "for reference, copper's vacancy, calculated alike": {"migration barrier, eV": {"r²SCAN": 0.81, "PBEsol": 0.82, "RPBE": 0.69}, "activation energy, with its formation, eV": {"r²SCAN": 1.96, "PBEsol": 2.07, "RPBE": 1.68}}, "run_times": ["r²SCAN relaxation of the crystal, and its stresses in each functional, in our DFT code (4 atoms): 45 s on 16 vCPUs (AMD EPYC).", "r²SCAN relaxation in our DFT code, 2 runs (107 to 108 atoms): 7 to 39 s each on 16 vCPUs (AMD EPYC).", "r²SCAN single point, with a search for lower electronic states, in our DFT code (108 atoms): 205 s on 16 vCPUs (AMD EPYC).", "PBEsol single point, with a search for lower electronic states, in our DFT code, 5 runs (107 to 108 atoms): 14 to 18 s each on one H200.", "RPBE single point, with a search for lower electronic states, in our DFT code, 5 runs (107 to 108 atoms): 11 to 23 s each on one H200.", "r²SCAN vibrations in our DFT code, 5 runs (107 to 108 atoms): 10 to 229 s each on one H200.", "search for forms and paths on a learned potential (107 atoms): 236 s on 16 vCPUs (Intel Xeon).", "r²SCAN single points on proposed structures in our DFT code (107 atoms): 122 s on 16 vCPUs (AMD EPYC).", "r²SCAN relaxation in our DFT code (107 atoms): 15 s on one H200.", "r²SCAN climbing-image elastic band in our DFT code, 2 runs (107 atoms): 203 to 207 s each on 16 vCPUs (AMD EPYC).", "r²SCAN single point, with a search for lower electronic states, in our DFT code, 4 runs (107 atoms): 16 to 24 s each on one H200."]}